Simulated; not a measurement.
{"material": "amorphous Al₆₅Si₂₃La₁₂ oxide", "family": "silicate, aluminate and oxynitride glasses", "design": {"Al": 65, "Mg": 0, "Sr": 0, "La": 12, "Y": 0, "Sc": 0, "Ta": 0, "Ti": 0, "nitrogen": 0}, "nominal_atomic_percent": {"Al": 24.86, "Si": 8.79, "La": 4.59, "O": 61.76}, "method": "One small cell of this glass, which a learned potential quenched from the melt. r²SCAN in the DFT code relaxed the atoms without spin, in a cell whose volume the potential had set, and HSE06 was run on the result. A gap lies between a cell's highest filled and lowest empty levels at Γ, so tail and defect states count. The formation energy is from the elements' crystals and O₂ and N₂ molecules, with no correction. The quench is many orders of magnitude faster than any real melt's, and the glass has no hydrogen or pores, so a deposited film may be denser or lighter. This composition may crystallise or unmix when it is really melted.", "check_against_measurements": "None of these values has been checked against measurements.", "atoms_in_the_cell": {"Al": 20, "La": 4, "O": 50, "Si": 7}, "shows_crystalline_order": false, "formation_energy_ev_per_atom": -3.172, "r2scan_gap_ev": 4.256, "hse06_gap_ev": 5.33, "relaxation": {"converged": true, "steps": 7, "energy_change_ev": -0.085, "largest_force_left_ev_per_angstrom": 0.046}, "structure_from_the_learned_potential": {"cubic_cell_side_angstrom": 10.159, "positions_angstrom": {"Al": [[2.999, 7.827, 9.595], [3.159, 4.725, 9.312], [3.658, 9.576, 1.977], [0.648, 3.109, 0.296], [5.165, 5.214, 6.786], [8.263, 2.696, 8.372], [5.871, 1.118, 8.586], [1.908, 7.716, 3.527], [6.003, 1.521, 2.93], [7.836, 6.613, 4.025], [3.517, 0.139, 8.153], [9.811, 2.141, 5.483], [6.448, 8.75, 0.586], [0.832, 0.303, 3.747], [7.462, 5.937, 8.936], [5.925, 8.111, 8.186], [5.685, 9.912, 5.79], [9.245, 4.887, 6.47], [3.754, 2.153, 0.735], [0.287, 6.02, 8.937]], "La": [[0.069, 8.721, 0.301], [9.396, 8.228, 6.471], [2.14, 5.274, 5.706], [5.189, 5.806, 1.46]], "O": [[5.078, 8.593, 1.642], [8.84, 7.004, 8.545], [4.177, 1.243, 9.423], [8.973, 3.078, 0.151], [1.395, 7.405, 9.072], [2.104, 2.497, 1.448], [6.174, 6.276, 7.704], [2.685, 4.102, 3.669], [2.627, 9.12, 0.589], [8.021, 8.57, 1.375], [7.005, 4.812, 0.169], [2.27, 9.488, 3.24], [6.866, 2.269, 9.584], [8.276, 4.403, 7.916], [8.155, 2.66, 5.126], [5.907, 1.386, 4.802], [0.22, 3.811, 5.617], [3.582, 6.274, 10.07], [6.096, 6.608, 3.689], [4.057, 8.554, 8.367], [4.403, 6.359, 5.666], [0.428, 5.775, 7.204], [8.622, 5.718, 2.775], [0.853, 6.939, 2.346], [0.499, 4.18, 2.036], [1.246, 7.426, 5.092], [4.87, 8.87, 4.665], [9.721, 5.989, 0.406], [9.834, 9.699, 8.354], [8.274, 8.343, 4.044], [3.531, 7.025, 3.323], [8.399, 6.107, 5.57], [6.377, 9.709, 9.27], [9.835, 9.894, 2.544], [3.68, 4.72, 7.635], [9.704, 2.003, 7.464], [4.421, 1.124, 2.095], [6.383, 7.249, 9.836], [10.146, 0.376, 5.29], [0.783, 1.499, 9.704], [6.988, 1.891, 7.272], [6.656, 2.936, 2.027], [1.386, 4.418, 9.453], [4.136, 3.803, 0.326], [7.215, 0.342, 2.768], [1.97, 0.575, 7.543], [4.842, 0.58, 7.104], [0.886, 2.071, 3.699], [5.843, 3.866, 5.914], [6.727, 8.838, 6.731]], "Si": [[6.697, 2.531, 5.764], [4.766, 7.291, 4.384], [0.544, 0.901, 8.225], [1.635, 3.246, 2.863], [8.308, 9.363, 2.792], [7.379, 3.292, 0.619], [9.985, 5.728, 1.953]]}}, "structure_relaxed_by_dft": {"cubic_cell_side_angstrom": 10.159, "positions_angstrom": {"Al": [[2.989, 7.825, 9.593], [3.172, 4.727, 9.326], [3.64, 9.562, 1.964], [0.646, 3.11, 0.293], [5.172, 5.24, 6.793], [8.257, 2.688, 8.358], [5.857, 1.114, 8.575], [1.918, 7.716, 3.541], [6.015, 1.505, 2.932], [7.84, 6.608, 4.035], [3.498, 0.125, 8.16], [9.823, 2.145, 5.471], [6.456, 8.767, 0.588], [0.825, 0.311, 3.728], [7.468, 5.938, 8.94], [5.919, 8.12, 8.187], [5.659, 9.913, 5.796], [9.244, 4.86, 6.448], [3.767, 2.162, 0.733], [0.299, 6.003, 8.926]], "La": [[0.032, 8.691, 0.27], [9.471, 8.18, 6.469], [2.157, 5.279, 5.72], [5.208, 5.862, 1.453]], "O": [[5.062, 8.596, 1.611], [8.848, 7.008, 8.574], [4.165, 1.238, 9.426], [8.963, 3.074, 0.143], [1.397, 7.407, 9.031], [2.115, 2.507, 1.426], [6.184, 6.289, 7.717], [2.668, 4.114, 3.66], [2.596, 9.122, 0.58], [8.013, 8.544, 1.395], [7.012, 4.813, 0.185], [2.263, 9.486, 3.229], [6.848, 2.291, 9.563], [8.273, 4.393, 7.905], [8.164, 2.694, 5.136], [5.915, 1.398, 4.801], [0.253, 3.8, 5.624], [3.567, 6.277, 10.101], [6.102, 6.628, 3.674], [4.062, 8.556, 8.385], [4.424, 6.387, 5.668], [0.408, 5.787, 7.182], [8.632, 5.72, 2.781], [0.866, 6.931, 2.376], [0.498, 4.176, 2.02], [1.27, 7.438, 5.11], [4.862, 8.891, 4.641], [9.752, 5.997, 0.414], [9.77, 9.717, 8.371], [8.306, 8.33, 4.06], [3.545, 7.032, 3.325], [8.395, 6.095, 5.576], [6.381, 9.715, 9.269], [9.828, 9.886, 2.535], [3.691, 4.739, 7.648], [9.708, 2.007, 7.474], [4.431, 1.121, 2.086], [6.38, 7.255, 9.852], [10.15, 0.384, 5.277], [0.757, 1.486, 9.73], [6.99, 1.855, 7.256], [6.655, 2.915, 2.017], [1.393, 4.408, 9.435], [4.16, 3.805, 0.329], [7.206, 0.311, 2.779], [1.931, 0.528, 7.587], [4.81, 0.592, 7.106], [0.887, 2.075, 3.675], [5.849, 3.874, 5.93], [6.689, 8.837, 6.723]], "Si": [[6.705, 2.538, 5.769], [4.778, 7.303, 4.381], [0.51, 0.895, 8.252], [1.643, 3.25, 2.846], [8.315, 9.34, 2.798], [7.374, 3.285, 0.611], [10.002, 5.736, 1.965]]}}, "run_times": ["a learned potential's quench at 7 K/ps in LAMMPS, 4 melts to a run, 4 runs (400 atoms): 3,576 to 4,185 s each on 4 vCPUs (AMD EPYC).", "a learned potential's quench of 6 small cells in LAMMPS (81 atoms): 307 s on 4 vCPUs (AMD EPYC).", "r²SCAN relaxation, 6 runs (81 atoms): 26 to 65 s each on 16 vCPUs (AMD EPYC, Intel Xeon).", "r²SCAN single point, 6 runs (81 atoms): 6 to 24 s each on 16 vCPUs (AMD EPYC, Intel Xeon).", "HSE06 single point, 6 runs (81 atoms): 13 to 32 s each on 16 vCPUs (AMD EPYC, Intel Xeon)."]}